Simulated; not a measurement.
{"series": "Selective deposition: Hf(NMe₂)₄ [tetrakis(dimethylamido)hafnium] on a layer of OctPO₃H₂ [octylphosphonic acid] on each surface", "what_changes": "the surface", "about": "These values are gathered from the members' own records, and the series may have further members that aren't given here. A pair of members is compared in the methods that have both. The methods disagree on it if two put it in opposite orders, each by more than any stated margin, and it's otherwise too close to tell if one is within that margin. Signs are counted likewise. A percentage is null where the mean size is within the margin. Agreement between methods doesn't show that they're right.", "quantities": [{"quantity": "the whole precursor's adsorption energy on the full layer, in eV", "methods_and_checks": ["Plane-wave PAW DFT on slabs in the DFT code. Learned potentials proposed the structures, r²SCAN+rVV10 converged them, and any other method is a single point on those. Energies have no zero-point terms. Each member has the fastest of its searched reactions, by transition-state theory at 250 °C and 10 Pa, so the sort can change along the series. A product can fall back until its by-product leaves, or until a further step uses it up, which is assumed to take a second. An H atom that splits off an arriving molecule on a metal is assumed not to return. The layer is one packing in a small periodic cell, on an ideal slab, and a missing molecule repeats in every cell. A real layer has a range of gaps, and boundaries and dirt, and can spread aside to make room. A co-reactant can also change it, as by hydrolysing a silane's remaining ligands. So these numbers don't say whether a real film grows. No barrier in a layer has been checked against a measurement. Forty cases on layers were searched again, from another seed and with twice the effort. In r²SCAN+rVV10, 76 bound states moved by 0.06 eV on average (5% of the binding), and three were lower by 0.2 to 0.9 eV. 126 reactions' tops moved by 0.15 eV (13% of their mean distance from the gas's level): 12 were lower by 0.2 to 1.3 eV, and 14 higher by 0.2 to 1.0. So the fastest rate at 250 °C moved over a hundredfold on 17 of 75 faces. Both searches share their potentials and their rules for sites, and can miss the same path. These are calculated steps on ideal slabs, and no forecast of whether or where a film grows, even where the methods agree. A rule that we built on such steps called 22 of 50 published cases of selective deposition rightly (44%), where always saying “no selectivity” gets 25."], "members": [{"member": "amorphous SiO₂ with 4.1 OH per nm²", "r²SCAN+rVV10": -0.8, "rev-vdW-DF2": -0.67, "optB88-vdW": -1.1, "HSE06-D3(BJ)": -0.73, "ωB97M-V": -0.96}]}, {"quantity": "the energy of the fastest reaction's top on the full layer, from the reactants, in eV"}, {"quantity": "the whole precursor's adsorption energy on the layer with one molecule missing, in eV", "methods_and_checks": ["Plane-wave PAW DFT on slabs in the DFT code. Learned potentials proposed the structures, r²SCAN+rVV10 converged them, and any other method is a single point on those. Energies have no zero-point terms. Each member has the fastest of its searched reactions, by transition-state theory at 250 °C and 10 Pa, so the sort can change along the series. A product can fall back until its by-product leaves, or until a further step uses it up, which is assumed to take a second. An H atom that splits off an arriving molecule on a metal is assumed not to return. The layer is one packing in a small periodic cell, on an ideal slab, and a missing molecule repeats in every cell. A real layer has a range of gaps, and boundaries and dirt, and can spread aside to make room. A co-reactant can also change it, as by hydrolysing a silane's remaining ligands. So these numbers don't say whether a real film grows. No barrier in a layer has been checked against a measurement. Forty cases on layers were searched again, from another seed and with twice the effort. In r²SCAN+rVV10, 76 bound states moved by 0.06 eV on average (5% of the binding), and three were lower by 0.2 to 0.9 eV. 126 reactions' tops moved by 0.15 eV (13% of their mean distance from the gas's level): 12 were lower by 0.2 to 1.3 eV, and 14 higher by 0.2 to 1.0. So the fastest rate at 250 °C moved over a hundredfold on 17 of 75 faces. Both searches share their potentials and their rules for sites, and can miss the same path. These are calculated steps on ideal slabs, and no forecast of whether or where a film grows, even where the methods agree. A rule that we built on such steps called 22 of 50 published cases of selective deposition rightly (44%), where always saying “no selectivity” gets 25."], "members": [{"member": "amorphous SiO₂ with 4.1 OH per nm²", "r²SCAN+rVV10": -0.85, "rev-vdW-DF2": -0.72, "optB88-vdW": -1.11, "HSE06-D3(BJ)": -0.82, "ωB97M-V": -0.97}]}, {"quantity": "the energy of the fastest reaction's top on the layer with one molecule missing, from the reactants, in eV"}]}